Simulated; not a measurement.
{"material": "Pm-3m NbIr₃(110) on Pm-3m LaAlO₃(110)", "family": "metals on semiconductors and insulators", "design": {"substrate": "LaAlO3 Pm-3m", "film": "NbIr3", "fit": 1}, "method": "One abrupt interface between two stoichiometric slabs in vacuum, at 0 K, with the film strained to the substrate. Indices are on the axes of each space group's standard setting. Each crystal was relaxed beforehand in r²SCAN+rVV10 in VASP. The learned potential PET-MAD ranked its faces and endings, and with D3 chose the arrangement, and but for magnetic metals and some other magnets set the film's thinning and inner displacements and each slab's far face, which DFT holds as they are. r²SCAN+rVV10 in our DFT code (PAW, 480 eV, dipole correction) relaxed up to 6 Å on each side of the interface, and the same atoms of each slab alone, for up to three pairs of endings. The values are those of the pair with the highest work of separation less the cost of its two cuts, which is the potential's less what the bare slabs gain in DFT. Band edges are those of the unstrained bulk crystals in HSE06, plus any spin–orbit shift from r²SCAN in VASP, lined up by the atoms' potentials in each slab's middle, and followed to the interface along any field there.", "check_against_measurements": {"summary": "The barriers were compared with published measurements on 249 pairs, whatever face was measured and with a pair's two barriers related by its measured gap, and were 0.45 eV off for electrons and 0.53 for holes (root mean square), with the largest misses on wide gaps. Their differences between two substrates under one metal beat predicting none, though for electrons only narrowly without the gaps of over 5 eV, but those between two metals on one substrate didn't: they were 0.44 eV off against 0.38, though 70% of those measured at 0.2 eV or more had the right sign. The works were compared with those of 62 pairs, mostly from liquid drops on ceramics or glass and then raised by 28% (the median by which the solid metals' calculated surface energies exceed their liquids' measured surface tensions), and were 0.76 J/m² too high on average, most of all on nitrides, SiC and diamond, and their differences were worse than predicting none (1.04 against 0.54 J/m²). The dipole is unchecked. Where two metals' barriers were calculated to differ by 0.65 eV or more, the measured difference was typically a third of that, so a ranking of metals is the calculation's, and may not hold in real contacts. The 25 electron barriers that were calculated at 0.6 eV or less, with 1.5 eV or more for holes, were 0.5 eV too low on average. About a fifth of the library was added after this comparison: most of its magnets, ordered alloys and semimetals, every crystal of over 24 atoms, and those with Pr, Nd or a noble gas. Eleven electron barriers with those metals, seven of them Cr's, were then 0.77 eV off, or 0.43 without Cr on BN, which was 2.2 eV too low. Three more were stopped unfinished.", "properties": {"electron barrier": {"bar": "missed, with an error in a change of substrate of 0.63 eV, against a bar of 0.40 and 1.31 for predicting no change", "least_change_taken_as_resolved": "0.65 eV"}, "hole barrier": {"bar": "missed, with an error in a change of substrate of 0.80 eV, against a bar of 0.40 and 1.71 for predicting no change", "least_change_taken_as_resolved": "0.8 eV"}}, "failed": {"a barrier's change between two metals on one substrate": "an error of 0.44 eV, against a bar of 0.40 and 0.38 for predicting no change", "work of separation": "an error in a change of 1.04 J/m², against a bar of 0.45 and 0.54 for predicting no change"}}, "known_limit": "Against measurements of liquid metals on crystals with a gap, this method's works of separation did worse than predicting no change. They are those of ideal, clean faces, and can be many times the measured ones, above all on diamond, SiC and nitrides.", "warnings": ["Nothing tests how far the two crystals would react in time, or whether this interface could be grown. Other faces, endings or oxygen contents can give very different values."], "caution": "Some of these results are doubtful; see the notes after them.", "substrate": {"formula": "LaAlO3", "space_group": "Pm-3m", "lattice_lengths_A": [3.775, 3.775, 3.775], "face": "(110)", "cells_in_the_ending": 1, "outer_planes_before_relaxing": "O, LaAlO at 1.3 Å, O₂ at 2.7 Å (the cut goes through a plane of O₂, and leaves it partly filled, with O)", "on_the_relaxed_bare_face": "each element's outermost atom lies at a depth of 0.0 Å for O, 0.9 Å for La and 1.1 Å for Al", "hse06_gap_eV": 4.87, "r2scan_rvv10_gap_without_spin_orbit_coupling_eV": 4.0, "spin_orbit_coupling_included": true, "bare_ionisation_energy_eV": 7.4, "bare_electron_affinity_eV": 2.53}, "film": {"formula": "NbIr3", "space_group": "Pm-3m", "lattice_lengths_A": [3.888, 3.888, 3.888], "face": "(110)", "cells_in_the_ending": 1, "outer_planes_before_relaxing": "NbIr, Ir₂ at 1.4 Å, NbIr at 2.7 Å", "on_the_relaxed_bare_face": "each element's outermost atom lies at a depth of 0.0 Å for Ir and 0.0 Å for Nb", "note": "The lattice lengths are the unstrained crystal's, and the bare levels the strained film's.", "bare_work_function_eV": 3.94}, "fit": "1 cell of NbIr₃(110) on 1 of LaAlO₃(110), with [001] along [001], in 20.2 Å² and 55 atoms; the film is strained by −2.9% and −2.9% in the plane and +1.9% along its normal", "values": {"electron_barrier_eV": 1.2, "hole_barrier_eV": 3.67, "work_of_separation_J_per_m2": 2.46, "shortest_distance_across_A": 1.95, "interface_dipole_eV": 0.22}, "standard_errors": {}, "definitions": {"electron_barrier_eV": "The substrate's conduction edge less the Fermi level.", "hole_barrier_eV": "The Fermi level less the substrate's valence edge.", "work_of_separation_J_per_m2": "The energy to part the interface into two relaxed slabs, with the film still strained.", "shortest_distance_across_A": "The shortest distance between an atom of the substrate and one of the film.", "interface_dipole_eV": "How far joining raises the film's levels against the substrate's, from where a common vacuum level puts them."}, "search": ["the learned potential PET-MAD, with D3's dispersion, relaxed 32 placings of 2 pairs of endings, and has a work of separation of 2.70 J/m² for this one", "LaAlO₃ ends, before relaxing and in one cell of its face, in O, LaAlO at 1.3 Å, O₂ at 2.7 Å (the cut goes through a plane of O₂, and leaves it partly filled, with O)", "NbIr₃ ends, before relaxing and in one cell of its face, in NbIr, Ir₂ at 1.4 Å, NbIr at 2.7 Å"], "other_endings": ["in the same DFT with NbIr₃ ending in Ir₂, NbIr at 1.4 Å, Ir₂ at 2.7 Å, which ranks 0.34 J/m² behind: electron barrier 2.01 eV, hole barrier 2.86 eV, dipole +0.23 eV and work of separation 2.15 J/m², with a bare work function of 4.76 eV for NbIr₃ and Ir–O nearest across (its joined cell's furthest atom, of O, moved 0.37 Å)"], "bonding": "shortest distance across 1.95 Å (Nb–O, the film's atom first); contacts within 1.17 times their covalent radii and 0.7 Å of both atoms' shortest: Nb–O 5.0 per nm² at 1.95 Å, Ir–La 9.9 per nm² at 3.62 Å", "structure": {"cell_A": [[3.775, 0.0, 0.0], [0.0, 5.338, 0.0], [0.0, 0.0, 46.08]], "symbols": "O La Al O O O La Al O O O La Al O O O La Al O O O La Al O O O La Al O O O La Al O O Ir Ir Nb Ir Ir Ir Nb Ir Ir Ir Nb Ir Ir Ir Nb Ir Ir Ir Nb Ir", "substrate_atoms": 35, "positions_from_the_learned_potential_A": [[1.89, 4.32, 6.83], [0.0, 5.28, 7.8], [1.89, 2.82, 7.91], [0.0, 2.53, 7.74], [1.89, 1.28, 9.04], [1.89, 3.9, 9.36], [3.77, 2.65, 10.54], [1.89, 0.0, 10.52], [0.0, 0.02, 10.52], [1.89, 4.06, 11.93], [1.89, 1.38, 11.81], [0.0, 0.0, 13.2], [1.89, 2.67, 13.2], [0.0, 2.67, 13.2], [1.89, 1.33, 14.53], [1.89, 4.0, 14.53], [0.0, 2.67, 15.86], [1.89, 0.0, 15.86], [0.0, 0.0, 15.86], [1.89, 4.0, 17.2], [1.89, 1.33, 17.2], [0.0, 0.0, 18.53], [1.89, 2.67, 18.53], [0.0, 2.67, 18.53], [1.89, 1.38, 19.95], [1.89, 4.06, 19.81], [3.77, 2.68, 21.15], [1.89, 5.31, 21.23], [0.0, 0.02, 21.23], [1.89, 3.84, 22.36], [1.89, 1.13, 22.78], [0.0, 0.04, 24.01], [1.89, 2.69, 23.76], [0.0, 2.56, 23.81], [1.89, 4.1, 24.9], [0.0, 5.22, 39.24], [0.0, 2.56, 39.25], [1.89, 3.89, 38.05], [1.89, 1.22, 37.92], [3.77, 2.56, 36.56], [0.0, 5.22, 36.56], [1.89, 1.22, 35.2], [1.89, 3.89, 35.16], [3.77, 5.23, 33.79], [3.77, 2.56, 33.79], [1.89, 3.89, 32.39], [1.89, 1.22, 32.39], [3.77, 2.55, 30.98], [3.77, 5.22, 30.99], [1.89, 1.21, 29.61], [1.89, 3.89, 29.61], [3.77, 5.2, 28.08], [3.77, 2.54, 28.19], [1.89, 3.84, 26.83], [1.89, 1.23, 26.88]], "relaxed_positions_A": [[1.89, 4.32, 6.83], [0.0, 5.28, 7.8], [1.89, 2.82, 7.91], [0.0, 2.53, 7.74], [1.89, 1.28, 9.04], [1.89, 3.9, 9.36], [3.77, 2.65, 10.54], [1.89, 0.0, 10.52], [0.0, 0.02, 10.52], [1.89, 4.06, 11.93], [1.89, 1.38, 11.81], [0.0, 0.0, 13.2], [1.89, 2.67, 13.2], [0.0, 2.67, 13.2], [1.89, 1.33, 14.53], [1.89, 4.0, 14.53], [0.0, 2.67, 15.86], [1.89, 0.0, 15.86], [0.0, 0.0, 15.86], [1.89, 4.0, 17.2], [1.89, 1.33, 17.2], [0.0, 0.0, 18.53], [1.89, 2.67, 18.53], [0.0, 2.67, 18.53], [1.89, 1.39, 19.95], [1.89, 4.07, 19.8], [3.77, 2.67, 21.18], [1.89, 5.31, 21.23], [-0.0, 0.02, 21.22], [1.89, 3.84, 22.37], [1.89, 1.15, 22.76], [0.0, 0.06, 24.01], [1.89, 2.71, 23.78], [0.0, 2.57, 23.8], [1.89, 4.13, 24.92], [0.0, 5.22, 39.27], [0.0, 2.56, 39.27], [1.89, 3.89, 38.07], [1.89, 1.22, 37.94], [3.77, 2.56, 36.58], [0.0, 5.22, 36.58], [1.89, 1.22, 35.22], [1.89, 3.89, 35.19], [3.77, 5.22, 33.81], [3.77, 2.55, 33.82], [1.89, 3.89, 32.41], [1.89, 1.22, 32.41], [3.77, 2.55, 31.01], [3.77, 5.21, 31.02], [1.89, 1.21, 29.64], [1.89, 3.89, 29.63], [3.77, 5.2, 28.09], [3.77, 2.54, 28.17], [1.89, 3.85, 26.85], [1.89, 1.24, 26.87]], "largest_force_eV_per_A": 0.068}, "notes_on_the_results": {"warnings": ["LaAlO₃'s bare levels, and so the dipole, are those of its partly filled plane, and may be far from a real surface's. So may the line-up, where the crystals hardly bond."]}, "run_times": ["structure search with the learned potential PET-MAD and D3 (55 atoms): 166 s on 16 vCPUs (AMD EPYC).", "r²SCAN+rVV10 potentials and edges of a bulk crystal in our DFT code (5 atoms): 4 s on 16 vCPUs (AMD EPYC).", "HSE06 band edges of a bulk crystal in our DFT code (5 atoms): 5 s on 16 vCPUs (AMD EPYC).", "r²SCAN+rVV10 relaxation of a slab in our DFT code, 5 runs (20 to 55 atoms): 26 to 157 s each on 16 vCPUs (AMD EPYC, Intel Xeon).", "r²SCAN+rVV10 single point of a slab in our DFT code, 5 runs (20 to 55 atoms): 27 to 335 s each on 16 vCPUs (Intel Xeon)."]}